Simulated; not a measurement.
{"series": "Ions by the loss of OAc from Mo(OAc)ₙ, in the gas", "what_changes": "the number of OAc ligands, n", "about": "These values are gathered from the members' own records, and the series may have further members that aren't given here. A pair of members is compared in the methods that have both. The methods disagree on it if two put it in opposite orders, each by more than any stated margin, and it's otherwise too close to tell if one is within that margin. Signs are counted likewise. A percentage is null where the mean size is within the margin. Agreement between methods doesn't show that they're right.", "quantities": [{"quantity": "the threshold at 0 K of dissociative attachment, with the electron on what is lost, in eV", "methods_and_checks": ["A threshold is the least energy that an electron has to bring for the parts at rest, with no barrier or resonance calculated, and a negative one means that the step gives out energy. Single points in PySCF, in a triple-zeta basis with diffuse functions (quadruple zeta for CCSD(T)), on ωB97X-D3(BJ) structures, with a shared spin–orbit shift and, unless the value is vertical, zero-point energy. A member may never have been made. Each ion has the lowest form that any start reached. Other isomers weren't searched for, and may lie lower. Thresholds of attachment aren't checked against measurements."], "members": [{"member": "e⁻ + Mo(OAc)2 → Mo(OAc) + OAc⁻", "ωB97M-V": 2.3, "PBE0-D3(BJ)": 2.26, "r²SCAN-D4": 2.23, "B2GP-PLYP-D3(BJ)": 2.37}, {"member": "e⁻ + Mo(OAc)3 → Mo(OAc)2 + OAc⁻", "ωB97M-V": 1.06, "PBE0-D3(BJ)": 0.94, "r²SCAN-D4": 1.1, "B2GP-PLYP-D3(BJ)": 1.0}], "agreement": {"margin": 0.05, "all methods": {"on_each_member's_sign": {"agree": 2, "disagree": 0}, "on_each_pair's_order": {"agree": 1, "disagree": 0}}, "PBE0-D3(BJ) against ωB97M-V": {"on_each_member's_sign": {"agree": 2, "disagree": 0}, "on_each_pair's_order": {"agree": 1, "disagree": 0}, "mean_difference": -0.08, "mean_absolute_difference_as_percent_of_the_mean_size": 4.8, "mean_absolute_difference_in_changes_between_members_as_percent_of_their_mean_size": 6.5}, "r²SCAN-D4 against ωB97M-V": {"on_each_member's_sign": {"agree": 2, "disagree": 0}, "on_each_pair's_order": {"agree": 1, "disagree": 0}, "mean_difference": -0.015, "mean_absolute_difference_as_percent_of_the_mean_size": 3.3, "mean_absolute_difference_in_changes_between_members_as_percent_of_their_mean_size": 8.9}, "B2GP-PLYP-D3(BJ) against ωB97M-V": {"on_each_member's_sign": {"agree": 2, "disagree": 0}, "on_each_pair's_order": {"agree": 1, "disagree": 0}, "mean_difference": 0.005, "mean_absolute_difference_as_percent_of_the_mean_size": 3.9, "mean_absolute_difference_in_changes_between_members_as_percent_of_their_mean_size": 10.5}}}]}